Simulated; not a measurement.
{"reaction": "SiHCl3 + AlH(CH3)2 → SiH2Cl2 + Al(CH3)2Cl", "what": "Exchange of ligands in the gas: Cl on Si changes places with H on the Al of AlH(CH3)2.", "about": "One reaction of two uncharged molecules in the gas. The first is a precursor for atomic layer or chemical vapour deposition, a fragment of one or the product of its earlier exchanges, and the other a co-reactant, etchant, by-product or radical that it may meet. Such reactions run where doses overlap, and are only analogues of those on a surface. The reaction was listed by rule, so the same pair may react faster in another way, and its molecules may never have been made. Each is taken as a monomer, though some, such as BH3 and many of Al's, dimerise. Formulas show which atoms are joined, and no multiple bonds.", "method": {"program": "PySCF 2.15.1, in Gaussian basis sets with density fitting. Elements beyond Kr have scalar-relativistic core potentials, and lighter ones no relativity.", "search": "The learned potential OrbMol-v2 searched each molecule's shapes, conformers and spins. It sought the path from random guesses with the bonds half made, and by drawing the free molecules together, and followed each saddle down on both sides. Isomers of one complex are taken to interconvert freely.", "structures": "The lowest few forms of each molecule and the lowest path's saddles were relaxed in ωB97X-D3(BJ), in def2-TZVP with def2-SVP on C and H. So were that path's intermediates, and the reactants' complex and the deepest one where the potential binds them by over 34 kJ/mol, in one whole spin. That functional also gave the harmonic vibrations (by finite differences), the dipoles, the Mayer bond orders and the Hirshfeld charges, whose free atoms are spherical, spin-restricted Hartree–Fock ones.", "energies": "Single points on those structures in def2-TZVPD, with no counterpoise correction. ωB97M-V is the main method, and each molecule has the spin that is lowest in it. Open shells are unrestricted, and so is a singlet saddle, pair's complex or molecule with a partly filled d shell, where ωB97X-D3(BJ) finds that lower. Those states were tested for stability only in that functional, from which the others start. The d⁰ molecules of Cr, Ru and Os were tested too, unless a doubt says otherwise, but are taken as open shells only where all four functionals prefer that by 8 kJ/mol or more, since exact exchange favours it. Other singlet molecules are restricted and untested. r²SCAN has no exact exchange, and usually puts barriers too low. Spin–orbit coupling is left out, but for the levels of free O, OH and halogen atoms, which are from separate first-order PBE0 runs in our DFT code.", "CCSD(T)": "On restricted Hartree–Fock orbitals with a frozen core, in def2-TZVPP, plus MP2's change on going to def2-QZVPP. It isn't extrapolated to a complete basis. Transition metals' outer s and p shells, and the d shells of Ga to Br and In to I, are correlated in these valence bases with no counterpoise correction, which overbinds their saddles and complexes (by up to 26 kJ/mol, or 39%, in a few tests in MP2).", "thermal_terms": "Ideal gases at 1 bar, of rigid rotors with unscaled harmonic vibrations, each in one conformer. The entropy of modes under about 100 cm⁻¹ is damped by Grimme's formula. All the methods share these terms.", "rates": "Transition-state theory from the free reactants over each saddle, with Eckart's tunnelling. That is in series with their meeting, as hard spheres 5 Å across, and with the products' parting, by detailed balance with such a meeting (or for a single product, with its falling apart at kT/h). They're forward rates, in the limit of high pressure, with any complex in a steady state. An error of 10 kJ/mol changes one eightfold at 300 °C. The shared entropies' error can be tenfold too, and isn't in the spread."}, "known_errors": ["Against measurements on small molecules, ωB97M-V missed three of our five marks. Its reaction enthalpies are off by 7 kJ/mol on average (8%) in 27 cases with no transition metal, which passed, and by 20 (24%) in 14 with one, which missed. Its 16 rates of abstraction are off threefold on average, which passed. Its 12 other rates are off twentyfold, and their changes between like cases by 106%, which missed. The worst are its only two of transition metals: Ti(NMe2)4 with NH3 is ten million times too slow, for no known reason, and Fe(CO)4 with H2, which changes spin, 20,000 times too fast. Its 20 activation energies are off by 7 kJ/mol (42%), which missed. In that order CCSD(T), which lacks that Ti case, is off by 6%, 16%, elevenfold, eightfold and 21%. Four more cases have no calculated rate. Nearly all the rates are of silanes and germanes, and none is of Mo, W, Ru, Rh or Ir, nor of an exchange between centres, a silylation, an addition to an oxo or a transfer of O.", "In 47 random cases with a rate, most of them small, a separate search from other random starts gave one over ten times higher in 1 (2%), by 300,000 times, and over ten times lower in 2.", "DFT refines only the potential's lowest saddle for a stage, unless that fails. "], "molecules": {"SiHCl3": {"spin": "singlet", "reacting_bonds": ["Si–Cl 2.03 Å, order 1.22"], "charges_e": ["Si +0.35"], "dipole_D": 0.83, "symmetry_number": 3}, "AlH(CH3)2": {"spin": "singlet", "reacting_bonds": ["Al–H 1.59 Å, order 0.94"], "charges_e": ["Al +0.55"], "dipole_D": 0.75, "symmetry_number": 2}, "SiH2Cl2": {"spin": "singlet", "reacting_bonds": ["Si–H 1.47 Å, order 0.94"], "charges_e": ["Si +0.35"], "dipole_D": 1.23, "symmetry_number": 2}, "Al(CH3)2Cl": {"spin": "singlet", "reacting_bonds": ["Al–Cl 2.11 Å, order 1.14"], "charges_e": ["Al +0.58"], "dipole_D": 2.18, "symmetry_number": 2}}, "reaction_enthalpy_at_298_K_kJ_mol": {"ωB97M-V": -77.6, "PW6B95-D3(BJ)": -78.9, "PBE0-D3(BJ)": -78.2, "r²SCAN-D4": -79.9, "CCSD(T)": -80.7, "range": "3.1 kJ/mol, 4% of their mean size", "signs": "agree"}, "of_which_zero_point_kJ_mol": 4.9, "reaction_entropy_at_298_K_J_mol_K": 4.9, "ωB97M-V_reaction_free_energy_at_1_bar_kJ_mol": {"100 °C": -79.4, "200 °C": -79.7, "300 °C": -80.0, "400 °C": -80.2}, "paths": [{"whole_spin": "singlet", "tries": 128, "path": "The lowest found. A lower one may exist.", "stages": [{"saddle_between": "the reactants' complex and the products' complex, by descents on the potential, whose saddle is like this one", "imaginary_mode_cm-1": "180i", "enthalpy_over_the_free_reactants_at_298_K_kJ_mol": {"ωB97M-V": -0.5, "PW6B95-D3(BJ)": -11.2, "PBE0-D3(BJ)": -13.5, "r²SCAN-D4": -12.5, "CCSD(T)": 2.5, "range": "16.0 kJ/mol, 199% of their mean size", "signs": "differ"}, "of_which_zero_point_kJ_mol": 9.3, "entropy_at_298_K_J_mol_K": -174.1, "parting": ["Si–Cl 2.39 Å, order 0.60", "Al–H 1.73 Å, order 0.35"], "forming": ["Si–H 1.60 Å, order 0.58", "Al–Cl 2.25 Å, order 0.68"], "other_bonds_between_the_two": ["Si–Al 2.92 Å, order 0.16"], "charge_on_the_first_reactants_atoms_e": -0.05, "structure_Å": "Cl 0.00 0.00 0.00; Si 1.98 -0.46 -0.04; H 2.33 -1.40 -1.13; Cl 2.89 1.20 1.41; Cl 2.31 -1.80 1.51; Al 2.94 2.25 -0.58; C 4.76 2.37 -1.23; H 5.33 1.44 -1.07; H 5.30 3.18 -0.71; H 4.80 2.60 -2.31; C 1.47 3.50 -0.77; H 1.67 4.41 -0.17; H 1.34 3.82 -1.81; H 0.52 3.07 -0.41; H 2.38 0.69 -1.09"}], "lowest_complexes_found": [{"what": "the products' complex", "enthalpy_over_the_free_reactants_at_298_K_kJ_mol": {"ωB97M-V": -110.3, "PW6B95-D3(BJ)": -112.8, "PBE0-D3(BJ)": -111.7, "r²SCAN-D4": -110.6, "range": "2.5 kJ/mol, 2% of their mean size", "signs": "agree"}, "entropy_at_298_K_J_mol_K": -153.3, "parting": ["Si–Cl 3.20 Å, order 0.10", "Al–H 3.44 Å, order 0.00"], "forming": ["Si–H 1.47 Å, order 0.95", "Al–Cl 2.15 Å, order 0.99"], "other_bonds_between_the_two": ["Cl–Al 2.55 Å, order 0.32"], "charge_on_the_first_reactants_atoms_e": -0.02}]}], "rates": {"°C": [100, 200, 300, 400], "log10_rate_constant_cm3_per_molecule_and_s": {"ωB97M-V": [-15.5, -15.4, -15.3, -15.2], "PW6B95-D3(BJ)": [-14.0, -14.2, -14.3, -14.3], "PBE0-D3(BJ)": [-13.7, -13.9, -14.1, -14.2], "r²SCAN-D4": [-13.8, -14.0, -14.2, -14.2], "CCSD(T)": [-15.9, -15.7, -15.5, -15.4], "range": [2.2, 1.8, 1.4, 1.2]}, "ωB97M-V_log10_chance_per_collision": [-6.0, -6.0, -5.9, -5.8], "ωB97M-V_limited_at_300_°C_by": "a saddle", "ωB97M-V_tunnelling_factor_at_the_highest_saddle": [1.0, 1.0, 1.0, 1.0]}, "doubts": ["Some of these results are doubtful; see the notes after them."], "notes_on_the_results": {"doubts": ["Its highest saddle lies below the free reactants in electronic energy, where transition-state theory overstates the rate. No barrier was sought on the way into the complex before it."]}, "run_times": ["search over shapes, conformers and spins, with the learned potential OrbMol-v2, 4 runs (5 to 10 atoms): 13 to 28 s each on 4 vCPUs (AMD EPYC, Intel Xeon).", "ωB97X-D3(BJ) relaxations and vibrations, and single points in four functionals, in PySCF (5 atoms): 83 s on 8 vCPUs (Intel Xeon).", "ωB97X-D3(BJ) relaxations and vibrations, and single points in four functionals, in PySCF, 3 runs (5 to 10 atoms): 66 to 141 s each on 4 vCPUs (AMD EPYC).", "search for a reaction's path, with the learned potential OrbMol-v2, 2 runs (15 atoms): 312 to 337 s each on 16 vCPUs (AMD EPYC).", "ωB97X-D3(BJ) saddle search and vibrations, and single points in four functionals, in PySCF (15 atoms): 867 s on 8 vCPUs (AMD EPYC).", "ωB97X-D3(BJ) relaxation of a complex, its vibrations, and single points in four functionals, in PySCF (15 atoms): 801 s on 8 vCPUs (AMD EPYC).", "CCSD(T) in a triple-zeta basis, and MP2 in that and a quadruple-zeta one, in PySCF (15 atoms): 2,234 s on 16 vCPUs (Intel Xeon).", "CCSD(T) in a triple-zeta basis, and MP2 in that and a quadruple-zeta one, in PySCF, 3 runs (5 to 10 atoms): 63 to 158 s each on 4 vCPUs (AMD EPYC).", "CCSD(T) in a triple-zeta basis, and MP2 in that and a quadruple-zeta one, in PySCF (10 atoms): 167 s on 8 vCPUs (AMD EPYC)."]}